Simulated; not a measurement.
{"formula": "BaMo6Te8", "space_group": "R-3", "property": "Bader charges", "method": {"name": "r²SCAN+rVV10, with Bader's analysis of the density", "program": "our DFT code", "known_error": "In our tests on over 100 crystals, our DFT code's and VASP's mean charges of an element differed by 0.01 e in the median, and by about 0.3 e at most, in perchlorates, where our DFT code's match a calculation with all the electrons."}, "notes": ["Sites are numbered by element in the order of the structure's list, and are given only where an element's atoms differ by 0.05 e or more.", "A Bader charge is not an oxidation state: in a salt it's usually smaller, and in an alloy it also counts how the atoms share the space.", "Our own script averages the atoms' charges, and gives any maximum of the density on a bond between two like atoms of a non-metal or metalloid to those atoms.", "Electrons between the atoms, as in an electride, count as an atom's unless the density has a maximum there.", "The values leave out spin–orbit coupling."], "values": {"mean_charges_e": {"Ba": 1.39, "Mo": 0.59, "Te": -0.61}, "charges_of_unlike_sites_e": {"Te1": -0.51, "Te2": -0.65}, "mean_basin_volumes_Å3": {"Ba": 27.1, "Mo": 15.6, "Te": 34.1}}, "structure": {"cell": {"a": 10.194, "c": 13.124}, "sites": [["Ba", "3a", 0, 0, 0], ["Mo", "18f", 0.0069, 0.1556, 0.4155], ["Te", "6c", 0, 0, 0.2484], ["Te", "18f", 0.006, 0.3585, 0.2494]], "relaxed_in": "r²SCAN+rVV10", "starting_structure": "a guess, made by putting other elements into another crystal's structure, and relaxing or resizing it with learned potentials"}, "ground_state": {"method": "r²SCAN+rVV10", "program": "our DFT code", "energy_above_hull_meV_per_atom": 31, "magnetic_order": "none"}, "notes_on_the_results": {"notes": ["The remaining notes are on the crystal's structure and ground state.", "The ground state's Fermi level lies about 0.3 eV below a gap of about 0.7 eV, with 2 holes between them for every 15 atoms.", "Spin–orbit coupling takes the ground state's density of states at the Fermi level from 0.42 to 0.31 per eV per atom."]}, "run_times": {"this_property": ["Our DFT code, r²SCAN+rVV10 single point with Bader charges (15 atoms, 250 k-points): 25 s on 16 vCPUs (Intel Xeon)."]}}